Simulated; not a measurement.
{"formula": "ScMg4Pt15", "space_group": "P4/mmm", "property": "plasma frequency and Fermi velocity", "method": {"name": "r²SCAN", "program": "The DFT code and BoltzTraP2 26.3.1", "known_error": "In our tests on 28 metals, its plasma frequencies missed the measured ones by 13% in the median and were mostly too high, most of all in the magnets Fe and FeSn, at 1.7 and 2.6 times the measured."}, "notes": ["BoltzTraP2 interpolated the bands from 3125 irreducible k-points. The sums over the Fermi surface are at 300 K, without spin–orbit coupling. The plasma frequency is Drude's, unscreened. All electrons are taken to have one mean free path λ, which isn't calculated. Correlations that make electrons heavier are left out."], "structure": {"cell": {"a": 3.939, "c": 19.68}, "sites": [["Sc", "1a", 0, 0, 0], ["Mg", "2g", 0, 0, 0.202], ["Mg", "2g", 0, 0, 0.4002], ["Pt", "1c", 0.5, 0.5, 0], ["Pt", "2e", 0, 0.5, 0.5], ["Pt", "2h", 0.5, 0.5, 0.2013], ["Pt", "2h", 0.5, 0.5, 0.4006], ["Pt", "4i", 0, 0.5, 0.1017], ["Pt", "4i", 0, 0.5, 0.3009]], "relaxed_in": "r²SCAN", "starting_structure": "a guess, made by putting other elements into another crystal's structure, and relaxing or resizing it with learned potentials"}, "values": {"plasma_frequency_eV": 5.19, "rms_fermi_velocity_1e5_m_per_s": 4.22, "resistivity_times_mean_free_path_1e-16_ohm_m2": 8.81, "lowest_plasma_frequency_eV": 4.25, "highest_plasma_frequency_eV": 5.59, "resistivity_times_mean_free_path_along_best_axis_1e-16_ohm_m2": 7.54, "resistivity_times_mean_free_path_along_worst_axis_1e-16_ohm_m2": 13.3}, "ground_state": {"method": "r²SCAN", "program": "dft", "energy_above_hull_meV_per_atom": 2, "magnetic_order": "none"}, "notes_on_the_results": {"notes": ["The plasma frequency is 5.59 eV in the ab plane and 4.25 along c, with a root mean square of 5.19. On their own k-mesh, these sums have 0.88 states per eV and atom at the Fermi level.", "The resistivity times λ is 7.54 × 10⁻¹⁶ Ω m² in the ab plane and 13.3 along c, with a harmonic mean of 8.81."]}, "run_times": {"this_property": ["r²SCAN single point with band energies, 18 runs (20 atoms, 144 k-points): from 12 s (bands at 84 k-points) to 97 s (bands at 521 k-points) on 16 vCPUs, summing to 14 min.", "BoltzTraP2, band interpolation and Boltzmann transport, 6 runs (20 atoms): from 4 s (16 bands, 44 irreducible k-points) to 74 s (17 bands, 3,125 irreducible k-points) on 4 vCPUs (Intel Xeon), summing to 1.9 min.", "Together these used 3.9 vCPU-hours."]}}